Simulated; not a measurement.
{"reaction": "CoCl2 + CH3OH → CoH(CH3O)Cl2", "what": "Oxidative addition in the gas: the metal inserts into the O–H bond of CH3OH.", "about": "One reaction of two uncharged molecules in the gas. The first is a precursor for atomic layer or chemical vapour deposition, a fragment of one or the product of its earlier exchanges, and the other a co-reactant, etchant, by-product or radical that it may meet. Such reactions run where doses overlap, and are only analogues of those on a surface. The reaction was listed by rule, so the same pair may react faster in another way, and its molecules may never have been made. Each is taken as a monomer, though some, such as BH3 and many of Al's, dimerise. Formulas show which atoms are joined, and no multiple bonds.", "method": {"program": "PySCF 2.15.1, in Gaussian basis sets with density fitting. Elements beyond Kr have scalar-relativistic core potentials, and lighter ones no relativity.", "search": "The learned potential OrbMol-v2 searched each molecule's shapes, conformers and spins. It sought the path from random guesses with the bonds half made, and by drawing the free molecules together, and followed each saddle down on both sides. Isomers of one complex are taken to interconvert freely.", "structures": "The lowest few forms of each molecule and the lowest path's saddles were relaxed in ωB97X-D3(BJ), in def2-TZVP with def2-SVP on C and H. So were that path's intermediates, and the reactants' complex and the deepest one where the potential binds them by over 34 kJ/mol, in one whole spin. That functional also gave the harmonic vibrations (by finite differences), the dipoles, the Mayer bond orders and the Hirshfeld charges, whose free atoms are spherical, spin-restricted Hartree–Fock ones.", "energies": "Single points on those structures in def2-TZVPD, with no counterpoise correction. ωB97M-V is the main method, and each molecule has the spin that is lowest in it. Open shells are unrestricted, and so is a singlet saddle, pair's complex or molecule with a partly filled d shell, where ωB97X-D3(BJ) finds that lower. Those states were tested for stability only in that functional, from which the others start. The d⁰ molecules of Cr, Ru and Os were tested too, unless a doubt says otherwise, but are taken as open shells only where all four functionals prefer that by 8 kJ/mol or more, since exact exchange favours it. Other singlet molecules are restricted and untested. r²SCAN has no exact exchange, and usually puts barriers too low. Spin–orbit coupling is left out, but for the levels of free O, OH and halogen atoms, which are from separate first-order PBE0 runs in our DFT code.", "CCSD(T)": "On restricted Hartree–Fock orbitals with a frozen core, in def2-TZVPP, plus MP2's change on going to def2-QZVPP. It isn't extrapolated to a complete basis. Transition metals' outer s and p shells, and the d shells of Ga to Br and In to I, are correlated in these valence bases with no counterpoise correction, which overbinds their saddles and complexes (by up to 26 kJ/mol, or 39%, in a few tests in MP2).", "thermal_terms": "Ideal gases at 1 bar, of rigid rotors with unscaled harmonic vibrations, each in one conformer. The entropy of modes under about 100 cm⁻¹ is damped by Grimme's formula. All the methods share these terms.", "rates": "Transition-state theory from the free reactants over each saddle, with Eckart's tunnelling. That is in series with their meeting, as hard spheres 5 Å across, and with the products' parting, by detailed balance with such a meeting (or for a single product, with its falling apart at kT/h). They're forward rates, in the limit of high pressure, with any complex in a steady state. An error of 10 kJ/mol changes one eightfold at 300 °C. The shared entropies' error can be tenfold too, and isn't in the spread."}, "known_errors": ["Against measurements on small molecules, ωB97M-V missed three of our five marks. Its reaction enthalpies are off by 7 kJ/mol on average (8%) in 27 cases with no transition metal, which passed, and by 20 (24%) in 14 with one, which missed. Its 16 rates of abstraction are off threefold on average, which passed. Its 12 other rates are off twentyfold, and their changes between like cases by 106%, which missed. The worst are its only two of transition metals: Ti(NMe2)4 with NH3 is ten million times too slow, for no known reason, and Fe(CO)4 with H2, which changes spin, 20,000 times too fast. Its 20 activation energies are off by 7 kJ/mol (42%), which missed. In that order CCSD(T), which lacks that Ti case, is off by 6%, 16%, elevenfold, eightfold and 21%. Four more cases have no calculated rate. Nearly all the rates are of silanes and germanes, and none is of Mo, W, Ru, Rh or Ir, nor of an exchange between centres, a silylation, an addition to an oxo or a transfer of O.", "In 47 random cases with a rate, most of them small, a separate search from other random starts gave one over ten times higher in 1 (2%), by 300,000 times, and over ten times lower in 2.", "DFT refines only the potential's lowest saddle for a stage, unless that fails. "], "caution": "Some of these results are doubtful; see the notes after them.", "molecules": {"CoCl2": {"spin": "quartet", "charges_e": ["Co +0.44"], "dipole_D": 0.0, "symmetry_number": 2}, "CH3OH": {"spin": "singlet", "reacting_bonds": ["O–H 0.96 Å, order 0.98"], "charges_e": ["O -0.26"], "dipole_D": 1.78, "symmetry_number": 1}, "CoH(CH3O)Cl2": {"spin": "doublet", "reacting_bonds": ["Co–O 1.69 Å, order 1.09", "Co–H 1.40 Å, order 0.83"], "charges_e": ["Co +0.31"], "dipole_D": 3.22, "symmetry_number": 1}}, "the_parted_bond_in_the_product": "O–H 2.35 Å, order 0.03", "reaction_enthalpy_at_298_K_kJ_mol": {"ωB97M-V": 241.8, "PW6B95-D3(BJ)": 219.6, "PBE0-D3(BJ)": 214.0, "r²SCAN-D4": 108.8, "CCSD(T)": 166.1, "range": "133.0 kJ/mol, 70% of their mean size", "signs": "agree"}, "of_which_zero_point_kJ_mol": -4.2, "reaction_entropy_at_298_K_J_mol_K": -141.2, "ωB97M-V_reaction_free_energy_at_1_bar_kJ_mol": {"100 °C": 294.7, "200 °C": 308.9, "300 °C": 323.0, "400 °C": 336.9}, "paths": [{"whole_spin": "doublet", "tries": 192, "path": "The lowest found. A lower one may exist.", "stages": [{"saddle_between": "the reactants' complex and the product, by descents in DFT", "imaginary_mode_cm-1": "972i", "enthalpy_over_the_free_reactants_at_298_K_kJ_mol": {"ωB97M-V": 266.2, "PW6B95-D3(BJ)": 250.1, "PBE0-D3(BJ)": 245.9, "r²SCAN-D4": 153.1, "CCSD(T)": 204.8, "range": "113.1 kJ/mol, 50% of their mean size", "signs": "agree"}, "of_which_zero_point_kJ_mol": -7.3, "entropy_at_298_K_J_mol_K": -146.4, "parting": ["O–H 1.62 Å, order 0.23"], "forming": ["Co–O 1.74 Å, order 0.86", "Co–H 1.44 Å, order 0.68"], "charge_on_the_first_reactants_atoms_e": -0.08, "spin_on_them": 0.96, "structure_Å": "Co 0.00 0.00 0.00; Cl 1.14 -0.89 -1.52; Cl 1.40 0.44 1.48; C -1.90 0.27 -2.19; H -2.00 1.30 -2.55; H -1.18 -0.29 -2.81; H -2.89 -0.22 -2.24; O -1.52 0.25 -0.82; H -0.16 1.12 -0.88"}]}, {"whole_spin": "quartet", "tries": 192, "path": "The lowest found, which DFT didn't confirm whole, so it has no rate. A lower one may exist.", "stages": [{"no_saddle_in_DFT": "The potential has one between the reactants' complex and the product. DFT converged one from it, but its descents didn't reach those minima.", "electronic_energy_of_the_potentials_saddle_over_the_free_reactants_kJ_mol": {"ωB97M-V": 243.1, "PW6B95-D3(BJ)": 220.3, "PBE0-D3(BJ)": 209.9, "r²SCAN-D4": 130.1, "range": "113.0 kJ/mol, 56% of their mean size", "signs": "agree"}}], "lowest_complexes_found": [{"what": "the reactants' complex", "enthalpy_over_the_free_reactants_at_298_K_kJ_mol": {"ωB97M-V": -89.2, "PW6B95-D3(BJ)": -85.6, "PBE0-D3(BJ)": -87.8, "r²SCAN-D4": -86.6, "range": "3.6 kJ/mol, 4% of their mean size", "signs": "agree"}, "entropy_at_298_K_J_mol_K": -120.3, "parting": ["O–H 0.97 Å, order 0.95"], "forming": ["Co–O 2.06 Å, order 0.31", "Co–H 2.56 Å, order 0.00"], "charge_on_the_first_reactants_atoms_e": -0.23, "spin_on_them": 2.94}]}], "rates": {"whole_spin": "doublet", "caution": "Some of these results are doubtful; see the notes after them.", "°C": [100, 200, 300, 400], "log10_rate_constant_cm3_per_molecule_and_s": {"ωB97M-V": [-51.1, -43.1, -37.8, -34.1], "PW6B95-D3(BJ)": [-48.8, -41.3, -36.4, -32.8], "PBE0-D3(BJ)": [-48.2, -40.8, -36.0, -32.5], "r²SCAN-D4": [-35.2, -30.6, -27.5, -25.3], "CCSD(T)": [-42.4, -36.3, -32.2, -29.3], "range": [15.9, 12.5, 10.3, 8.8]}, "ωB97M-V_log10_chance_per_collision": [-41.7, -33.8, -28.6, -24.9], "ωB97M-V_limited_at_300_°C_by": "a saddle", "ωB97M-V_tunnelling_factor_at_the_highest_saddle": [1.8, 1.4, 1.3, 1.2], "notes_on_the_results": {"caution": ["The quartet path has no rate, and may lie lower, so the real rate may be far higher than the one given."]}}, "doubts": ["A single product has to lose its energy in collisions, so at a reactor's low pressure the rate can be far lower, or the product may fall apart in another way.", "Some of these results are doubtful; see the notes after them."], "notes_on_the_results": {"caution": ["No quartet minimum was found for CoH(CH3O)Cl2. In ωB97X-D3(BJ) every such start rearranged, the best to a form at least 327 kJ/mol lower, in which a new O–H bond has formed and a ligand has left the Co. So the values below are for a high-lying doublet, and not for what the pair would really form."], "doubts": ["CCSD(T) is unsure for CoH(CH3O)Cl2, whose T1 diagnostic is 0.067.", "In ωB97X-D3(BJ) CoH(CH3O)Cl2 has a quartet form at least 327 kJ/mol lower, in which a new O–H bond has formed and a ligand has left the Co, so it may not last.", "CCSD(T) is unsure for the doublet saddle, whose T1 diagnostic is 0.060.", "The rate is the doublet path's, which the reactants in their lowest spins can reach only by a change of spin. That crossing wasn't calculated, and can make it far slower.", "The quartet path has no rate, and may lie lower, so the real rate may be far higher than the one given."]}, "run_times": ["search over shapes, conformers and spins, with the learned potential OrbMol-v2, 3 runs (3 to 9 atoms): 10 to 45 s each on 4 vCPUs (AMD EPYC, Intel Xeon).", "ωB97X-D3(BJ) relaxations and vibrations, and single points in four functionals, in PySCF (3 atoms): 1,022 s on 16 vCPUs (AMD EPYC).", "ωB97X-D3(BJ) relaxations and vibrations, and single points in four functionals, in PySCF (6 atoms): 31 s on 4 vCPUs (AMD EPYC).", "ωB97X-D3(BJ) relaxations and vibrations, and single points in four functionals, in PySCF (9 atoms): 2,788 s on 8 vCPUs (AMD EPYC).", "search for a reaction's path, with the learned potential OrbMol-v2, 4 runs (9 atoms): 127 to 302 s each on 16 vCPUs (AMD EPYC).", "ωB97X-D3(BJ) saddle search and vibrations, and single points in four functionals, in PySCF, 2 runs (9 atoms): 1,994 to 2,881 s each on 8 vCPUs (AMD EPYC).", "CCSD(T) in a triple-zeta basis, and MP2 in that and a quadruple-zeta one, in PySCF, 2 runs (9 atoms): 6,800 to 7,763 s each on 16 vCPUs (AMD EPYC).", "ωB97X-D3(BJ) relaxation of a complex, its vibrations, and single points in four functionals, in PySCF (9 atoms): 1,186 s on 8 vCPUs (AMD EPYC).", "CCSD(T) in a triple-zeta basis, and MP2 in that and a quadruple-zeta one, in PySCF (3 atoms): 379 s on 8 vCPUs (AMD EPYC).", "CCSD(T) in a triple-zeta basis, and MP2 in that and a quadruple-zeta one, in PySCF (6 atoms): 21 s on 4 vCPUs (AMD EPYC)."]}